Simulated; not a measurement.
{"formula": "Ti10CSb6", "space_group": "P-31m", "property": "Bader charges", "method": {"name": "r²SCAN, with Bader's analysis of the density", "program": "our DFT code", "known_error": "In our tests on over 100 crystals, our DFT code's and VASP's mean charges of an element differed by 0.01 e in the median, and by about 0.3 e at most, in perchlorates, where our DFT code's match a calculation with all the electrons."}, "notes": ["Sites are numbered by element in the order of the structure's list, and are given only where an element's atoms differ by 0.05 e or more.", "A Bader charge is not an oxidation state: in a salt it's usually smaller, and in an alloy it also counts how the atoms share the space.", "Our own script averages the atoms' charges, and gives any maximum of the density on a bond between two like atoms of a non-metal or metalloid to those atoms.", "Electrons between the atoms, as in an electride, count as an atom's unless the density has a maximum there.", "The values leave out spin–orbit coupling."], "values": {"mean_charges_e": {"Ti": 1.13, "C": -2.08, "Sb": -1.54}, "charges_of_unlike_sites_e": {"Ti1": 1.01, "Ti2": 1.0, "Ti3": 1.22}, "mean_basin_volumes_Å3": {"Ti": 11.9, "C": 14.0, "Sb": 27.8}}, "structure": {"cell": {"a": 7.985, "c": 5.425}, "sites": [["Ti", "2c", "1/3", "2/3", 0], ["Ti", "2d", "1/3", "2/3", 0.5], ["Ti", "6k", 0.223, 0, 0.232], ["C", "1a", 0, 0, 0], ["Sb", "6k", 0.396, 0, 0.744]], "relaxed_in": "r²SCAN", "starting_structure": "a guess, made by putting other elements into another crystal's structure, and relaxing or resizing it with learned potentials"}, "ground_state": {"method": "r²SCAN", "program": "our DFT code", "energy_above_hull_meV_per_atom": 0, "magnetic_order": "none"}, "run_times": {"this_property": ["Our DFT code, r²SCAN single point with Bader charges (17 atoms, 324 k-points): 18 s on 16 vCPUs (AMD EPYC)."]}}